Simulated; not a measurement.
{"reaction": "BF2CH3 + HF → BF3 + CH4", "what": "Protolysis in the gas: the F of HF takes the place of CH3 on B, and that leaves with its H.", "about": "One reaction of two uncharged molecules in the gas. The first is a precursor for atomic layer or chemical vapour deposition, a fragment of one or the product of its earlier exchanges, and the other a co-reactant, etchant, by-product or radical that it may meet. Such reactions run where doses overlap, and are only analogues of those on a surface. The reaction was listed by rule, so the same pair may react faster in another way, and its molecules may never have been made. Each is taken as a monomer, though some, such as BH3 and many of Al's, dimerise. Formulas show which atoms are joined, and no multiple bonds.", "method": {"program": "PySCF 2.15.1, in Gaussian basis sets with density fitting. Elements beyond Kr have scalar-relativistic core potentials, and lighter ones no relativity.", "search": "The learned potential OrbMol-v2 searched each molecule's shapes, conformers and spins. It sought the path from random guesses with the bonds half made, and by drawing the free molecules together, and followed each saddle down on both sides. Isomers of one complex are taken to interconvert freely.", "structures": "The lowest few forms of each molecule and the lowest path's saddles were relaxed in ωB97X-D3(BJ), in def2-TZVP with def2-SVP on C and H. So were that path's intermediates, and the reactants' complex and the deepest one where the potential binds them by over 34 kJ/mol, in one whole spin. That functional also gave the harmonic vibrations (by finite differences), the dipoles, the Mayer bond orders and the Hirshfeld charges, whose free atoms are spherical, spin-restricted Hartree–Fock ones.", "energies": "Single points on those structures in def2-TZVPD, with no counterpoise correction. ωB97M-V is the main method, and each molecule has the spin that is lowest in it. Open shells are unrestricted, and so is a singlet saddle, pair's complex or molecule with a partly filled d shell, where ωB97X-D3(BJ) finds that lower. Those states were tested for stability only in that functional, from which the others start. The d⁰ molecules of Cr, Ru and Os were tested too, unless a doubt says otherwise, but are taken as open shells only where all four functionals prefer that by 8 kJ/mol or more, since exact exchange favours it. Other singlet molecules are restricted and untested. r²SCAN has no exact exchange, and usually puts barriers too low. Spin–orbit coupling is left out, but for the levels of free O, OH and halogen atoms, which are from separate first-order PBE0 runs in our DFT code.", "CCSD(T)": "On restricted Hartree–Fock orbitals with a frozen core, in def2-TZVPP, plus MP2's change on going to def2-QZVPP. It isn't extrapolated to a complete basis. Transition metals' outer s and p shells, and the d shells of Ga to Br and In to I, are correlated in these valence bases with no counterpoise correction, which overbinds their saddles and complexes (by up to 26 kJ/mol, or 39%, in a few tests in MP2).", "thermal_terms": "Ideal gases at 1 bar, of rigid rotors with unscaled harmonic vibrations, each in one conformer. The entropy of modes under about 100 cm⁻¹ is damped by Grimme's formula. All the methods share these terms.", "rates": "Transition-state theory from the free reactants over each saddle, with Eckart's tunnelling. That is in series with their meeting, as hard spheres 5 Å across, and with the products' parting, by detailed balance with such a meeting (or for a single product, with its falling apart at kT/h). They're forward rates, in the limit of high pressure, with any complex in a steady state. An error of 10 kJ/mol changes one eightfold at 300 °C. The shared entropies' error can be tenfold too, and isn't in the spread."}, "known_errors": ["Against measurements on small molecules, ωB97M-V missed three of our five marks. Its reaction enthalpies are off by 7 kJ/mol on average (8%) in 27 cases with no transition metal, which passed, and by 20 (24%) in 14 with one, which missed. Its 16 rates of abstraction are off threefold on average, which passed. Its 12 other rates are off twentyfold, and their changes between like cases by 106%, which missed. The worst are its only two of transition metals: Ti(NMe2)4 with NH3 is ten million times too slow, for no known reason, and Fe(CO)4 with H2, which changes spin, 20,000 times too fast. Its 20 activation energies are off by 7 kJ/mol (42%), which missed. In that order CCSD(T), which lacks that Ti case, is off by 6%, 16%, elevenfold, eightfold and 21%. Four more cases have no calculated rate. Nearly all the rates are of silanes and germanes, and none is of Mo, W, Ru, Rh or Ir, nor of an exchange between centres, a silylation, an addition to an oxo or a transfer of O.", "In 47 random cases with a rate, most of them small, a separate search from other random starts gave one over ten times higher in 1 (2%), by 300,000 times, and over ten times lower in 2.", "DFT refines only the potential's lowest saddle for a stage, unless that fails. "], "molecules": {"BF2CH3": {"spin": "singlet", "reacting_bonds": ["B–C 1.56 Å, order 1.19"], "charges_e": ["B +0.34"], "dipole_D": 1.74, "symmetry_number": 1}, "HF": {"spin": "singlet", "reacting_bonds": ["H–F 0.93 Å, order 0.97"], "dipole_D": 1.9, "symmetry_number": 1}, "BF3": {"spin": "singlet", "reacting_bonds": ["B–F 1.32 Å, order 1.25"], "charges_e": ["B +0.43"], "dipole_D": 0.0, "symmetry_number": 6}, "CH4": {"spin": "singlet", "reacting_bonds": ["H–C 1.10 Å, order 1.00"], "dipole_D": 0.0, "symmetry_number": 12}}, "reaction_enthalpy_at_298_K_kJ_mol": {"ωB97M-V": -124.2, "PW6B95-D3(BJ)": -128.8, "PBE0-D3(BJ)": -120.8, "r²SCAN-D4": -130.2, "CCSD(T)": -125.8, "range": "9.4 kJ/mol, 7% of their mean size", "signs": "agree"}, "of_which_zero_point_kJ_mol": 4.4, "reaction_entropy_at_298_K_J_mol_K": -28.5, "ωB97M-V_reaction_free_energy_at_1_bar_kJ_mol": {"100 °C": -113.7, "200 °C": -110.9, "300 °C": -107.9, "400 °C": -104.8}, "paths": [{"whole_spin": "singlet", "tries": 192, "path": "The lowest found. A lower one may exist.", "stages": [{"saddle_between": "the reactants' complex and the products' complex, by descents in DFT", "imaginary_mode_cm-1": "1193i", "enthalpy_over_the_free_reactants_at_298_K_kJ_mol": {"ωB97M-V": 101.0, "PW6B95-D3(BJ)": 101.1, "PBE0-D3(BJ)": 92.6, "r²SCAN-D4": 82.4, "CCSD(T)": 113.9, "range": "31.5 kJ/mol, 32% of their mean size", "signs": "agree"}, "of_which_zero_point_kJ_mol": -0.8, "entropy_at_298_K_J_mol_K": -157.1, "parting": ["B–C 1.74 Å, order 0.82", "H–F 1.17 Å, order 0.42"], "forming": ["B–F 1.61 Å, order 0.58", "H–C 1.40 Å, order 0.38"], "other_bonds_between_the_two": ["B–H 1.51 Å, order 0.14"], "charge_on_the_first_reactants_atoms_e": -0.03, "structure_Å": "C 0.00 0.00 0.00; H 0.30 0.04 -1.07; H -0.95 0.54 0.05; H -0.11 -1.07 0.22; B 0.90 0.62 1.36; F 1.36 -0.35 2.17; F 0.31 1.68 1.94; F 2.11 1.15 0.46; H 1.24 0.63 -0.11"}]}], "rates": {"°C": [100, 200, 300, 400], "log10_rate_constant_cm3_per_molecule_and_s": {"ωB97M-V": [-28.3, -25.3, -23.3, -21.9], "PW6B95-D3(BJ)": [-28.3, -25.3, -23.3, -21.9], "PBE0-D3(BJ)": [-27.1, -24.4, -22.6, -21.2], "r²SCAN-D4": [-25.7, -23.3, -21.6, -20.4], "CCSD(T)": [-30.1, -26.7, -24.5, -22.9], "range": [4.4, 3.4, 2.9, 2.5]}, "ωB97M-V_log10_chance_per_collision": [-19.0, -16.1, -14.2, -12.8], "ωB97M-V_limited_at_300_°C_by": "a saddle", "ωB97M-V_tunnelling_factor_at_the_highest_saddle": [2.9, 1.8, 1.5, 1.3]}, "run_times": ["search over shapes, conformers and spins, with the learned potential OrbMol-v2, 4 runs (2 to 7 atoms): 9 to 14 s each on 4 vCPUs (AMD EPYC, Intel Xeon).", "ωB97X-D3(BJ) relaxations and vibrations, and single points in four functionals, in PySCF, 4 runs (2 to 7 atoms): 10 to 103 s each on 4 vCPUs (AMD EPYC).", "search for a reaction's path, with the learned potential OrbMol-v2, 2 runs (9 atoms): 218 to 311 s each on 16 vCPUs (AMD EPYC).", "ωB97X-D3(BJ) saddle search and vibrations, and single points in four functionals, in PySCF (9 atoms): 384 s on 8 vCPUs (AMD EPYC).", "CCSD(T) in a triple-zeta basis, and MP2 in that and a quadruple-zeta one, in PySCF (9 atoms): 251 s on 8 vCPUs (Intel Xeon).", "CCSD(T) in a triple-zeta basis, and MP2 in that and a quadruple-zeta one, in PySCF, 4 runs (2 to 7 atoms): 4 to 63 s each on 4 vCPUs (AMD EPYC)."]}